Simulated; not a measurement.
{"material": "Pa-3 RuSe₂(100) on Fm-3m SrO(100)", "family": "junctions of semiconductors and insulators", "design": {"substrate": "SrO", "film": "RuSe2", "fit": 1}, "method": "One abrupt interface between two stoichiometric slabs in vacuum, at 0 K, with the film strained to the substrate. Indices are on the axes of each space group's standard setting. Each crystal was relaxed beforehand in r²SCAN+rVV10 in VASP. The learned potential PET-MAD ranked its faces and endings, and with D3 chose the arrangement, and but for magnetic metals and some other magnets set the film's thinning and inner displacements and each slab's far face, which DFT holds as they are. r²SCAN+rVV10 in our DFT code (PAW, 480 eV, dipole correction) relaxed up to 6 Å on each side of the interface, and the same atoms of each slab alone, for up to three pairs of endings. The values are those of the pair with the highest work of separation less the cost of its two cuts, which is the potential's less what the bare slabs gain in DFT. Band edges are those of the unstrained bulk crystals in HSE06, plus any spin–orbit shift from r²SCAN in VASP, lined up by the atoms' potentials in each slab's middle, and followed to the interface along any field there.", "check_against_measurements": {"summary": "The valence offsets were compared with published measurements on 103 pairs, whatever face was measured, and the conduction offsets on 40, many of them derived from measured gaps. They were 0.91 and 0.93 eV off (root mean square). Half of the valence offsets were within 0.38 eV, but 19 missed by over 1 eV, and the worst by 3.9 eV. Sorted afterwards, those with a face that is said to be made neutral by a partly filled plane, or with a warning of a field, did no better than predicting no change, and those with a gap of over 6 eV were about 1.2 eV off. The work and the dipole are unchecked. About a fifth of the library was added after this comparison: most of its magnets, ordered alloys and semimetals, every crystal of over 24 atoms, and those with Pr, Nd or a noble gas.", "properties": {"valence offset": {"bar": "missed, with a mean error in a change of 0.92 eV, against a bar of 0.35 and 1.76 for predicting no change", "least_change_taken_as_resolved": "0.95 eV"}, "conduction offset": {"bar": "missed, with a mean error in a change of 0.70 eV, against a bar of 0.35 and 1.42 for predicting no change", "least_change_taken_as_resolved": "0.95 eV"}}}, "known_limit": "Our DFT code often warns that a k-mesh, which is shifted off Γ, lacks the crystal's symmetry. For 107 bulk crystals with that warning, the HSE06 gaps were within 0.1 eV of VASP's. Its effect on the slabs is untested.", "warnings": ["Nothing tests how far the two crystals would react in time, or whether this interface could be grown. Other faces, endings or oxygen contents can give very different values."], "substrate": {"formula": "SrO", "space_group": "Fm-3m", "lattice_lengths_A": [5.149, 5.149, 5.149], "face": "(100)", "cells_in_the_ending": 1, "outer_planes_before_relaxing": "SrO, SrO at 2.6 Å", "on_the_relaxed_bare_face": "each element's outermost atom lies at a depth of 0.0 Å for Sr and 0.1 Å for O", "hse06_gap_eV": 4.77, "r2scan_rvv10_gap_without_spin_orbit_coupling_eV": 3.75, "spin_orbit_coupling_included": true, "bare_ionisation_energy_eV": 4.81, "bare_electron_affinity_eV": 0.04}, "film": {"formula": "RuSe2", "space_group": "Pa-3", "lattice_lengths_A": [5.957, 5.957, 5.957], "face": "(100)", "cells_in_the_ending": 1, "outer_planes_before_relaxing": "Se₂, Ru₂ at 0.7 Å, Se₂ at 1.4 Å, Se₂ at 3.0 Å", "on_the_relaxed_bare_face": "each element's outermost atom lies at a depth of 0.0 Å for Se and 0.9 Å for Ru", "note": "The lattice lengths are the unstrained crystal's, and the bare levels the strained film's.", "hse06_gap_eV": 1.23, "r2scan_rvv10_gap_without_spin_orbit_coupling_eV": 0.47, "spin_orbit_coupling_included": true, "bare_ionisation_energy_eV": 5.93, "bare_electron_affinity_eV": 4.7}, "fit": "2 cells of RuSe₂(100) on 5 of SrO(100), with [01-1] along [01-3], in 66.3 Å² and 166 atoms; the film is strained by −3.4% and −3.4% in the plane and +1.5% along its normal", "values": {"valence_offset_eV": -0.2, "conduction_offset_eV": -3.75, "work_of_separation_J_per_m2": 0.45, "shortest_distance_across_A": 3.28, "interface_dipole_eV": 0.92, "alignment": "staggered (type II), with the lower conduction edge in RuSe₂ and the higher valence edge in SrO"}, "standard_errors": {}, "definitions": {"valence_offset_eV": "The film's valence edge less the substrate's.", "conduction_offset_eV": "The film's conduction edge less the substrate's.", "work_of_separation_J_per_m2": "The energy to part the interface into two relaxed slabs, with the film still strained.", "shortest_distance_across_A": "The shortest distance between an atom of the substrate and one of the film.", "interface_dipole_eV": "How far joining raises the film's levels against the substrate's, from where a common vacuum level puts them."}, "search": ["the learned potential PET-MAD, with D3's dispersion, relaxed 32 placings, and has a work of separation of 0.58 J/m² for this one", "SrO ends, before relaxing and in one cell of its face, in SrO, SrO at 2.6 Å", "RuSe₂ ends, before relaxing and in one cell of its face, in Se₂, Ru₂ at 0.7 Å, Se₂ at 1.4 Å, Se₂ at 3.0 Å"], "other_endings": [], "bonding": "shortest distance across 3.28 Å (Se–Sr, the film's atom first); contacts within 1.17 times their covalent radii and 0.7 Å of both atoms' shortest: Se–Sr 12.1 per nm² at 3.28–3.67 Å, Ru–Sr 1.5 per nm² at 3.84 Å", "structure": {"cell_A": [[3.641, 7.282, 0.0], [-7.282, 3.641, 0.0], [0.0, 0.0, 56.0]], "symbols": "Sr O Sr O Sr O Sr O Sr O Sr O Sr O Sr O Sr O Sr O Sr O Sr O Sr O Sr O Sr O Sr O Sr O Sr O Sr O Sr O Sr O Sr O Sr O Sr O Sr O Sr O Sr O Sr O Sr O Sr O Sr O Sr O Sr O Sr O Sr O Se Se Ru Ru Se Se Se Se Ru Ru Se Se Se Se Ru Ru Se Se Se Se Ru Ru Se Se Se Se Ru Ru Se Se Se Se Ru Ru Se Se Se Se Ru Ru Se Se Se Se Ru Ru Se Se Se Se Ru Ru Se Se Se Se Ru Ru Se Se Se Se Ru Ru Se Se Se Se Ru Ru Se Se Se Se Ru Ru Se Se Se Se Ru Ru Se Se Se Se Ru Ru Se Se Se Se Ru Ru Se Se", "substrate_atoms": 70, "positions_from_the_learned_potential_A": [[-3.64, 3.64, 7.45], [-1.82, 5.46, 7.53], [-1.82, 5.46, 10.0], [-3.64, 3.64, 10.01], [-3.64, 3.64, 12.59], [-1.82, 5.46, 12.59], [-1.82, 5.46, 15.16], [-3.64, 3.64, 15.16], [-3.64, 3.64, 17.73], [-1.82, 5.46, 17.73], [-1.82, 5.47, 20.32], [-3.65, 3.65, 20.29], [-3.65, 3.65, 22.92], [-1.82, 5.46, 22.74], [-3.64, 7.28, 7.45], [-1.82, 9.1, 7.53], [-1.82, 9.1, 10.0], [-3.64, 7.28, 10.01], [-3.64, 7.28, 12.59], [-1.82, 9.1, 12.59], [-1.82, 9.1, 15.16], [-3.64, 7.28, 15.16], [-3.64, 7.28, 17.73], [-1.82, 9.1, 17.73], [-1.82, 9.1, 20.33], [-3.64, 7.28, 20.28], [-3.64, 7.28, 22.92], [-1.8, 9.05, 22.76], [3.64, 7.28, 7.45], [-5.46, 5.46, 7.53], [-5.46, 5.46, 10.0], [-0.0, 0.0, 10.01], [0.0, 0.0, 12.59], [-5.46, 5.46, 12.59], [-5.46, 5.46, 15.16], [0.0, 0.0, 15.16], [0.0, 0.0, 17.73], [-5.46, 5.46, 17.73], [-5.46, 5.46, 20.33], [-7.28, 3.64, 20.29], [-7.27, 3.64, 22.93], [-5.49, 5.47, 22.77], [-0.0, 3.64, 7.45], [1.82, 5.46, 7.53], [1.82, 5.46, 10.0], [-0.0, 3.64, 10.01], [-0.0, 3.64, 12.59], [1.82, 5.46, 12.59], [1.82, 5.46, 15.16], [-0.0, 3.64, 15.16], [-0.0, 3.64, 17.73], [1.82, 5.46, 17.73], [1.82, 5.46, 20.33], [0.01, 3.65, 20.29], [-0.01, 3.65, 22.92], [1.85, 5.46, 22.78], [-0.0, 7.28, 7.45], [-1.82, 1.82, 7.53], [-1.82, 1.82, 10.0], [-0.0, 7.28, 10.01], [-0.0, 7.28, 12.59], [-1.82, 1.82, 12.59], [-1.82, 1.82, 15.16], [-0.0, 7.28, 15.16], [-0.0, 7.28, 17.73], [-1.82, 1.82, 17.73], [-1.82, 1.83, 20.33], [0.01, 7.28, 20.3], [0.02, 7.29, 22.94], [-1.83, 1.87, 22.76], [-2.41, 3.07, 48.55], [-1.0, 7.94, 48.54], [-4.23, 6.24, 47.63], [-2.37, 9.77, 47.63], [-4.13, 3.89, 47.05], [-1.88, 6.24, 47.06], [-0.93, 3.51, 45.48], [0.46, 8.46, 45.48], [0.43, 1.66, 44.74], [-3.21, 3.48, 44.74], [-5.5, 3.44, 43.99], [-3.25, 5.78, 43.99], [-2.35, 3.05, 42.46], [-0.96, 7.98, 42.46], [-4.12, 6.21, 41.71], [-2.3, 9.85, 41.71], [-4.07, 3.9, 40.96], [-1.83, 6.26, 40.96], [-0.91, 3.53, 39.44], [0.48, 8.45, 39.44], [0.43, 1.66, 38.69], [-3.21, 3.48, 38.69], [-5.51, 3.43, 37.94], [-3.26, 5.78, 37.94], [-2.35, 3.05, 36.41], [-0.96, 7.98, 36.41], [-4.12, 6.21, 35.67], [-2.3, 9.85, 35.66], [-4.07, 3.9, 34.92], [-1.83, 6.26, 34.92], [-0.91, 3.53, 33.39], [0.48, 8.45, 33.39], [0.43, 1.66, 32.65], [-3.21, 3.48, 32.65], [-5.51, 3.43, 31.9], [-3.26, 5.78, 31.9], [-2.35, 3.05, 30.37], [-0.96, 7.98, 30.37], [-4.12, 6.21, 29.61], [-2.3, 9.85, 29.61], [-4.1, 3.91, 28.88], [-1.84, 6.25, 28.87], [-0.97, 3.5, 27.31], [0.41, 8.46, 27.32], [0.37, 1.59, 26.72], [-3.3, 3.5, 26.72], [-5.54, 3.43, 25.83], [-3.28, 5.78, 25.81], [-4.23, 8.53, 48.55], [0.82, 2.47, 48.54], [1.24, 8.06, 47.63], [-0.55, 4.31, 47.63], [1.33, 5.71, 47.05], [-0.06, 0.78, 47.06], [-2.75, 8.98, 45.48], [-5.0, 6.64, 45.48], [-1.39, 7.12, 44.74], [2.25, 5.3, 44.74], [-0.04, 5.26, 43.99], [2.21, 7.6, 43.99], [-4.17, 8.51, 42.46], [0.86, 2.52, 42.46], [1.34, 8.03, 41.71], [-0.48, 4.39, 41.71], [1.39, 5.72, 40.96], [-0.0, 0.79, 40.96], [-2.73, 8.99, 39.44], [-4.99, 6.63, 39.44], [-1.39, 7.12, 38.69], [2.25, 5.3, 38.69], [-0.05, 5.25, 37.94], [2.2, 7.6, 37.94], [-4.17, 8.51, 36.41], [0.86, 2.52, 36.41], [1.34, 8.03, 35.67], [-0.48, 4.39, 35.66], [1.39, 5.72, 34.92], [-0.0, 0.79, 34.92], [-2.73, 8.99, 33.39], [-4.99, 6.63, 33.39], [-1.39, 7.12, 32.65], [2.25, 5.3, 32.65], [-0.05, 5.25, 31.9], [2.2, 7.6, 31.9], [-4.17, 8.51, 30.37], [0.86, 2.52, 30.37], [1.34, 8.03, 29.61], [-0.48, 4.39, 29.61], [1.37, 5.73, 28.87], [-0.02, 0.79, 28.88], [-2.78, 8.97, 27.29], [-5.03, 6.62, 27.3], [-1.44, 7.05, 26.72], [2.16, 5.31, 26.72], [-0.06, 5.23, 25.84], [2.15, 7.59, 25.85]], "relaxed_positions_A": [[-3.64, 3.64, 7.45], [-1.82, 5.46, 7.53], [-1.82, 5.46, 10.0], [-3.64, 3.64, 10.01], [-3.64, 3.64, 12.59], [-1.82, 5.46, 12.59], [-1.82, 5.46, 15.16], [-3.64, 3.64, 15.16], [-3.64, 3.64, 17.73], [-1.82, 5.46, 17.73], [-1.82, 5.46, 20.31], [-3.65, 3.64, 20.33], [-3.66, 3.64, 22.86], [-1.84, 5.46, 22.76], [-3.64, 7.28, 7.45], [-1.82, 9.1, 7.53], [-1.82, 9.1, 10.0], [-3.64, 7.28, 10.01], [-3.64, 7.28, 12.59], [-1.82, 9.1, 12.59], [-1.82, 9.1, 15.16], [-3.64, 7.28, 15.16], [-3.64, 7.28, 17.73], [-1.82, 9.1, 17.73], [-1.82, 9.09, 20.3], [-3.65, 7.27, 20.32], [-3.64, 7.27, 22.87], [-1.81, 9.04, 22.76], [3.64, 7.28, 7.45], [-5.46, 5.46, 7.53], [-5.46, 5.46, 10.0], [-0.0, 0.0, 10.01], [0.0, 0.0, 12.59], [-5.46, 5.46, 12.59], [-5.46, 5.46, 15.16], [0.0, 0.0, 15.16], [0.0, 0.0, 17.73], [-5.46, 5.46, 17.73], [-5.47, 5.46, 20.31], [-7.28, 3.64, 20.33], [-7.28, 3.63, 22.87], [-5.51, 5.45, 22.8], [-0.0, 3.64, 7.45], [1.82, 5.46, 7.53], [1.82, 5.46, 10.0], [-0.0, 3.64, 10.01], [0.0, 3.64, 12.59], [1.82, 5.46, 12.59], [1.82, 5.46, 15.16], [0.0, 3.64, 15.16], [0.0, 3.64, 17.73], [1.82, 5.46, 17.73], [1.82, 5.46, 20.31], [0.0, 3.65, 20.32], [-0.02, 3.64, 22.88], [1.85, 5.45, 22.82], [-0.0, 7.28, 7.45], [-1.82, 1.82, 7.53], [-1.82, 1.82, 10.0], [-0.0, 7.28, 10.01], [0.0, 7.28, 12.59], [-1.82, 1.82, 12.59], [-1.82, 1.82, 15.16], [0.0, 7.28, 15.16], [0.0, 7.28, 17.73], [-1.82, 1.82, 17.73], [-1.82, 1.82, 20.31], [0.01, 7.27, 20.34], [0.02, 7.29, 22.88], [-1.84, 1.86, 22.76], [-2.4, 3.08, 48.5], [-0.99, 7.94, 48.5], [-4.22, 6.25, 47.58], [-2.36, 9.78, 47.58], [-4.12, 3.9, 47.01], [-1.87, 6.25, 47.01], [-0.92, 3.52, 45.44], [0.47, 8.47, 45.43], [0.44, 1.67, 44.7], [-3.2, 3.49, 44.7], [-5.49, 3.45, 43.94], [-3.24, 5.79, 43.94], [-2.34, 3.06, 42.41], [-0.95, 7.99, 42.41], [-4.11, 6.22, 41.66], [-2.29, 9.86, 41.66], [-4.06, 3.91, 40.92], [-1.81, 6.26, 40.92], [-0.9, 3.54, 39.39], [0.49, 8.46, 39.39], [0.44, 1.67, 38.64], [-3.2, 3.49, 38.64], [-5.5, 3.44, 37.9], [-3.25, 5.79, 37.89], [-2.34, 3.06, 36.37], [-0.95, 7.99, 36.37], [-4.11, 6.22, 35.62], [-2.29, 9.86, 35.62], [-4.06, 3.91, 34.88], [-1.81, 6.26, 34.88], [-0.9, 3.54, 33.35], [0.49, 8.46, 33.35], [0.44, 1.67, 32.6], [-3.2, 3.49, 32.6], [-5.5, 3.44, 31.85], [-3.25, 5.79, 31.85], [-2.34, 3.06, 30.33], [-0.96, 7.99, 30.33], [-4.11, 6.22, 29.57], [-2.3, 9.86, 29.58], [-4.09, 3.92, 28.83], [-1.83, 6.26, 28.83], [-0.96, 3.52, 27.31], [0.42, 8.46, 27.32], [0.38, 1.62, 26.67], [-3.27, 3.48, 26.67], [-5.52, 3.44, 25.81], [-3.27, 5.8, 25.78], [-4.22, 8.54, 48.5], [0.83, 2.48, 48.5], [1.25, 8.07, 47.58], [-0.54, 4.31, 47.58], [1.35, 5.72, 47.01], [-0.05, 0.79, 47.01], [-2.74, 8.99, 45.44], [-4.99, 6.65, 45.43], [-1.38, 7.13, 44.7], [2.26, 5.31, 44.7], [-0.03, 5.27, 43.94], [2.22, 7.61, 43.94], [-4.16, 8.52, 42.41], [0.87, 2.53, 42.41], [1.35, 8.04, 41.66], [-0.47, 4.4, 41.66], [1.4, 5.73, 40.92], [0.01, 0.8, 40.92], [-2.72, 9.0, 39.39], [-4.97, 6.64, 39.39], [-1.38, 7.13, 38.64], [2.26, 5.31, 38.64], [-0.04, 5.26, 37.9], [2.21, 7.61, 37.89], [-4.16, 8.52, 36.37], [0.87, 2.53, 36.37], [1.35, 8.04, 35.62], [-0.47, 4.4, 35.62], [1.4, 5.73, 34.88], [0.01, 0.8, 34.88], [-2.72, 9.0, 33.35], [-4.97, 6.64, 33.35], [-1.38, 7.13, 32.6], [2.26, 5.31, 32.6], [-0.04, 5.26, 31.85], [2.21, 7.61, 31.85], [-4.16, 8.52, 30.33], [0.87, 2.53, 30.33], [1.34, 8.04, 29.58], [-0.47, 4.4, 29.58], [1.38, 5.73, 28.83], [-0.01, 0.8, 28.83], [-2.78, 8.99, 27.29], [-5.02, 6.62, 27.28], [-1.45, 7.09, 26.66], [2.17, 5.31, 26.66], [-0.06, 5.23, 25.82], [2.16, 7.6, 25.84]], "largest_force_eV_per_A": 0.038}, "run_times": ["structure search with the learned potential PET-MAD and D3 (166 atoms): 141 s on 16 vCPUs (AMD EPYC).", "r²SCAN+rVV10 potentials and edges of a bulk crystal in our DFT code, 2 runs (2 to 12 atoms): 6 s each on 16 vCPUs (AMD EPYC, Intel Xeon).", "HSE06 band edges of a bulk crystal in our DFT code, 2 runs (2 to 12 atoms): 6 to 13 s each on 16 vCPUs (AMD EPYC, Intel Xeon).", "r²SCAN+rVV10 relaxation of a slab in our DFT code, 3 runs (70 to 166 atoms): 30 to 775 s each on 16 vCPUs (AMD EPYC).", "r²SCAN+rVV10 single point of a slab in our DFT code, 3 runs (70 to 166 atoms): 36 to 750 s each on 16 vCPUs (AMD EPYC)."]}